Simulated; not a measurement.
{"material": "amorphous Si₆₅Ta₃₅ oxynitride with 11% N", "family": "silicate, aluminate and oxynitride glasses", "design": {"Al": 0, "Mg": 0, "Sr": 0, "La": 0, "Y": 0, "Sc": 0, "Ta": 35, "Ti": 0, "nitrogen": 11}, "nominal_atomic_percent": {"Si": 21.23, "Ta": 11.43, "O": 59.93, "N": 7.41}, "method": "One small cell of this glass, which a learned potential quenched from the melt. r²SCAN in the DFT code relaxed the atoms without spin, in a cell whose volume the potential had set, and HSE06 was run on the result. A gap lies between a cell's highest filled and lowest empty levels at Γ, so tail and defect states count. The formation energy is from the elements' crystals and O₂ and N₂ molecules, with no correction. The quench is many orders of magnitude faster than any real melt's, and the glass has no hydrogen or pores, so a deposited film may be denser or lighter. This composition may crystallise, unmix or lose nitrogen when it is really melted.", "check_against_measurements": "None of these values has been checked against measurements.", "atoms_in_the_cell": {"N": 6, "O": 47, "Si": 18, "Ta": 8}, "shows_crystalline_order": false, "formation_energy_ev_per_atom": -2.672, "r2scan_gap_ev": 2.239, "hse06_gap_ev": 3.194, "relaxation": {"converged": true, "steps": 10, "energy_change_ev": -0.243, "largest_force_left_ev_per_angstrom": 0.022}, "structure_from_the_learned_potential": {"cubic_cell_side_angstrom": 10.629, "positions_angstrom": {"N": [[0.952, 4.578, 4.546], [2.069, 2.235, 7.915], [5.259, 1.748, 7.487], [7.928, 10.236, 2.983], [9.113, 5.031, 8.491], [6.434, 1.692, 3.239]], "O": [[4.95, 6.023, 9.623], [0.846, 9.67, 6.07], [9.435, 1.329, 1.731], [8.058, 4.217, 0.419], [3.456, 10.53, 0.118], [5.562, 4.135, 2.818], [10.465, 7.947, 8.808], [3.749, 3.972, 8.312], [9.395, 10.123, 10.419], [7.757, 5.94, 2.987], [4.267, 7.756, 5.832], [0.674, 6.041, 6.871], [8.69, 1.142, 5.226], [5.045, 8.392, 10.518], [7.534, 0.141, 7.444], [4.431, 2.816, 4.899], [1.288, 8.989, 0.448], [6.662, 6.568, 5.278], [5.331, 9.959, 4.092], [1.343, 4.689, 9.259], [9.271, 8.096, 1.765], [9.27, 2.113, 9.846], [3.164, 4.796, 1.992], [10.192, 5.136, 2.163], [8.507, 8.078, 4.314], [1.2, 3.072, 2.225], [0.903, 0.931, 0.12], [3.787, 2.27, 2.376], [5.817, 0.007, 9.489], [5.118, 9.807, 7.027], [9.472, 3.135, 3.548], [5.618, 10.342, 1.495], [2.561, 9.253, 4.286], [4.345, 5.881, 4.205], [1.802, 10.095, 8.765], [8.196, 2.648, 7.388], [9.243, 5.833, 5.268], [5.048, 6.512, 1.674], [2.772, 3.027, 0.014], [6.336, 4.017, 8.814], [3.013, 0.597, 6.107], [5.052, 5.494, 6.912], [10.553, 9.569, 3.563], [7.231, 6.829, 0.282], [10.123, 0.882, 7.395], [10.01, 6.448, 0.015], [0.746, 7.348, 4.682]], "Si": [[5.608, 6.923, 0.205], [5.092, 6.386, 5.556], [2.693, 3.266, 1.642], [0.993, 8.923, 4.632], [0.217, 4.009, 3.19], [8.055, 6.548, 4.475], [5.969, 0.283, 7.891], [2.37, 3.443, 9.124], [0.283, 5.882, 5.278], [5.04, 2.691, 3.359], [9.061, 9.016, 3.135], [9.885, 1.028, 0.227], [4.514, 5.375, 2.678], [8.611, 1.199, 6.85], [4.99, 9.98, 0.071], [6.293, 10.615, 2.912], [5.096, 4.947, 8.437], [1.917, 10.347, 10.382]], "Ta": [[3.815, 2.388, 6.689], [8.178, 3.558, 9.095], [8.601, 5.742, 1.285], [1.313, 0.469, 7.289], [8.445, 1.569, 3.385], [10.196, 8.413, 0.006], [4.095, 9.57, 5.416], [0.047, 5.975, 8.64]]}}, "structure_relaxed_by_dft": {"cubic_cell_side_angstrom": 10.629, "positions_angstrom": {"N": [[1.057, 4.62, 4.513], [2.055, 2.246, 7.923], [5.22, 1.745, 7.422], [7.947, 10.223, 2.979], [9.12, 5.038, 8.404], [6.494, 1.711, 3.222]], "O": [[4.898, 6.041, 9.649], [0.853, 9.722, 6.072], [9.38, 1.401, 1.708], [8.075, 4.226, 0.385], [3.403, 10.483, 0.172], [5.592, 4.153, 2.807], [10.392, 7.939, 8.793], [3.752, 3.98, 8.319], [9.35, 10.159, 10.434], [7.797, 5.909, 2.974], [4.392, 7.809, 5.711], [0.687, 6.03, 6.88], [8.642, 1.07, 5.284], [5.049, 8.403, 10.497], [7.477, 0.112, 7.504], [4.453, 2.792, 4.858], [1.217, 8.968, 0.414], [6.702, 6.451, 5.285], [5.329, 10.065, 4.098], [1.353, 4.694, 9.262], [9.291, 8.063, 1.766], [9.299, 2.166, 9.827], [3.195, 4.766, 1.98], [10.168, 4.977, 2.158], [8.492, 8.049, 4.313], [1.276, 3.008, 2.271], [0.875, 0.924, 0.138], [3.87, 2.252, 2.335], [5.735, 0.085, 9.512], [5.022, 9.834, 7.066], [9.599, 3.024, 3.666], [5.611, 10.347, 1.506], [2.55, 9.289, 4.292], [4.332, 5.836, 4.212], [1.792, 10.105, 8.771], [8.151, 2.606, 7.427], [9.295, 5.786, 5.235], [5.035, 6.544, 1.691], [2.779, 3.007, 0.01], [6.356, 4.115, 8.772], [2.996, 0.658, 6.108], [4.974, 5.561, 6.917], [10.528, 9.577, 3.575], [7.218, 6.816, 0.284], [10.086, 0.855, 7.466], [10.04, 6.438, 0.017], [0.74, 7.379, 4.705]], "Si": [[5.615, 6.927, 0.216], [5.12, 6.374, 5.516], [2.74, 3.236, 1.641], [0.98, 8.952, 4.643], [0.294, 3.958, 3.221], [8.089, 6.495, 4.463], [5.906, 0.276, 7.906], [2.366, 3.438, 9.125], [0.331, 5.877, 5.266], [5.093, 2.708, 3.34], [9.056, 8.975, 3.132], [9.852, 1.064, 0.224], [4.527, 5.375, 2.669], [8.575, 1.155, 6.896], [4.955, 9.983, 0.091], [6.328, 0.006, 2.901], [5.067, 4.996, 8.44], [1.872, 10.335, 10.394]], "Ta": [[3.79, 2.437, 6.655], [8.178, 3.604, 9.079], [8.668, 5.727, 1.279], [1.286, 0.51, 7.313], [8.477, 1.555, 3.43], [10.117, 8.435, 10.592], [4.096, 9.612, 5.386], [0.053, 5.964, 8.629]]}}, "run_times": ["a learned potential's quench at 7 K/ps in LAMMPS, 4 melts to a run, 4 runs (398 to 401 atoms): 3,138 to 4,382 s each on 4 vCPUs (AMD EPYC).", "a learned potential's quench of 6 small cells in LAMMPS (83 atoms): 206 s on 4 vCPUs (AMD EPYC).", "r²SCAN relaxation, 6 runs (76 to 83 atoms): 53 to 121 s each on 16 vCPUs (Intel Xeon).", "r²SCAN single point, 6 runs (76 to 83 atoms): 8 to 15 s each on 16 vCPUs (Intel Xeon).", "HSE06 single point, 6 runs (76 to 83 atoms): 18 to 26 s each on 16 vCPUs (Intel Xeon)."]}